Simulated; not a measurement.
{"formula": "Ra3Rh(CN)3", "space_group": "P6_3/m", "property": "orbital make-up of the electronic states", "method": {"name": "r²SCAN, with Löwdin's projections of the states", "program": "our DFT code", "known_error": "In our tests on 61 crystals, our DFT code and VASP agreed within 0.05 eV on a centre and 1 point on a share nine times in ten, but another choice of orbitals often changes a share by 10 to 60% of itself, and typically moves a centre by 0.1 eV, or by 0.3 for an early metal's d and 0.7 for a metal's p."}, "notes": ["Our DFT code projects the states on free atoms' orbitals, made orthogonal by Löwdin's method, and our own script averages over energy, so counts and shares are approximate.", "A shell's centre is the mean energy of the middle 80% of its filled states, over all its element's atoms, and its marks are the means around their 10% and 90% points. Its count includes its share of the bonds, so a formally empty shell has one too.", "What a shell has below the lowest energy that is counted, as in the 2s bands of N, O and F, is left out, so its count can be short.", "Energies are from the valence-band top, and states are counted down to −12 eV. A shell may have gaps between its marks, so its centre is a mean and needn't be a level. Weight in a distant band can pull a mark far out, and the centre too.", "The shares of the highest filled and the lowest empty state are means over any states that are degenerate with them. Those within 0.3 eV can differ, since a flatter band nearby can outweigh that state.", "The rest of the states lies in shells that aren't named, such as most elements' outer s, or in no orbital, as between the atoms. Most metals' empty p shells aren't projected on, so their neighbours' counts and shares take in part of that weight.", "The empty d shell of Ra is projected on for the shares, and not for the counts.", "The d shell of Ra is wide enough to take in part of the neighbours' states, so its weight in the filled states can be too high.", "The values leave out spin–orbit coupling.", "The remaining notes are on the crystal's structure and ground state.", "Nearly all the compounds of Ra from which the hull is built are copies of like elements' compounds, so a missing competing phase is likelier than usual."], "values": {"filled_shells": {"Rh 4d": {"electrons_per_atom": 8.1, "centre_eV": -3.28, "lower_mark_eV": -7.7, "upper_mark_eV": -1.8}, "C 2p": {"electrons_per_atom": 2.7, "centre_eV": -5.82, "lower_mark_eV": -8.4, "upper_mark_eV": -2.2}, "N 2p": {"electrons_per_atom": 3.9, "centre_eV": -5.46, "lower_mark_eV": -7.4, "upper_mark_eV": -1.9}}, "shares_within_0.3_eV_of_the_valence_band_top_percent": {"Ra 6d": 37, "N 2p": 23, "C 2p": 19, "the rest": 21}, "shares_within_0.3_eV_of_the_conduction_band_bottom_percent": {"Ra 6d": 50, "C 2p": 18, "N 2p": 11, "Rh 4d": 3, "the rest": 17}, "shares_of_the_highest_filled_state_percent": {"Ra 6d": 29, "N 2p": 25, "C 2p": 19, "the rest": 27}, "shares_of_the_lowest_empty_state_percent": {"Ra 6d": 54, "C 2p": 19, "N 2p": 12, "the rest": 15}}, "structure": {"cell": {"a": 9.459, "c": 6.013}, "sites": [["Ra", "6h", 0.3788, 0.0726, 0.25], ["Rh", "2c", "1/3", "2/3", 0.25], ["C", "6h", 0.1494, 0.6982, 0.25], ["N", "6h", 0.034, 0.7232, 0.25]], "relaxed_in": "r²SCAN", "starting_structure": "a guess, made by putting other elements into another crystal's structure, with its cell estimated from like compounds, by learned potentials and a fit to DFT's volumes"}, "ground_state": {"method": "r²SCAN", "program": "our DFT code", "energy_above_hull_meV_per_atom": 0, "magnetic_order": "none"}, "notes_on_the_results": {"notes": ["The remaining notes are on the crystal's structure and ground state.", "At its size, the gap in r²SCAN is typically 20 to 40% too narrow, by our tests, and can be under half the real one."]}, "run_times": {"this_property": ["Our DFT code, r²SCAN single point with density of states, 2 runs (20 atoms, 80 k-points, 441-point k-mesh for the density of states): 46 to 71 s each on 16 vCPUs (Intel Xeon).", "Of these, the runs added for the analysis of the shells (methods run: r²SCAN) used 19 vCPU-minutes.", "Of these, the runs added for the analysis of the band edges (methods run: r²SCAN) used 12 vCPU-minutes.", "A calculation may also rest on runs that weren't added for it."]}}